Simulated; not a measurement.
{"material": "I-42d CuAlTe₂(110) on Fd-3m La₂Hf₂O₇(110)", "family": "junctions of semiconductors and insulators", "design": {"substrate": "La2Hf2O7", "film": "CuAlTe2", "fit": 1}, "method": "One abrupt interface between two stoichiometric slabs in vacuum, at 0 K, with the film strained to the substrate. Indices are on the axes of each space group's standard setting. Each crystal was relaxed beforehand in r²SCAN+rVV10 in VASP. The learned potential PET-MAD ranked its faces and endings, and with D3 chose the arrangement, and but for magnetic metals and some other magnets set the film's thinning and inner displacements and each slab's far face, which DFT holds as they are. r²SCAN+rVV10 in our DFT code (PAW, 480 eV, dipole correction) relaxed up to 6 Å on each side of the interface, and the same atoms of each slab alone, for up to three pairs of endings. The values are those of the pair with the highest work of separation less the cost of its two cuts, which is the potential's less what the bare slabs gain in DFT. Band edges are those of the unstrained bulk crystals in HSE06, plus any spin–orbit shift from r²SCAN in VASP, lined up by the atoms' potentials in each slab's middle, and followed to the interface along any field there.", "check_against_measurements": {"summary": "The valence offsets were compared with published measurements on 103 pairs, whatever face was measured, and the conduction offsets on 40, many of them derived from measured gaps. They were 0.91 and 0.93 eV off (root mean square). Half of the valence offsets were within 0.38 eV, but 19 missed by over 1 eV, and the worst by 3.9 eV. Sorted afterwards, those with a face that is said to be made neutral by a partly filled plane, or with a warning of a field, did no better than predicting no change, and those with a gap of over 6 eV were about 1.2 eV off. The work and the dipole are unchecked. About a fifth of the library was added after this comparison: most of its magnets, ordered alloys and semimetals, every crystal of over 24 atoms, and those with Pr, Nd or a noble gas.", "properties": {"valence offset": {"bar": "missed, with a mean error in a change of 0.92 eV, against a bar of 0.35 and 1.76 for predicting no change", "least_change_taken_as_resolved": "0.95 eV"}, "conduction offset": {"bar": "missed, with a mean error in a change of 0.70 eV, against a bar of 0.35 and 1.42 for predicting no change", "least_change_taken_as_resolved": "0.95 eV"}}}, "known_limit": "Our DFT code often warns that a k-mesh, which is shifted off Γ, lacks the crystal's symmetry. For 107 bulk crystals with that warning, the HSE06 gaps were within 0.1 eV of VASP's. Its effect on the slabs is untested.", "warnings": ["Nothing tests how far the two crystals would react in time, or whether this interface could be grown. Other faces, endings or oxygen contents can give very different values."], "caution": "Some of these results are doubtful; see the notes after them.", "substrate": {"formula": "La2Hf2O7", "space_group": "Fd-3m", "lattice_lengths_A": [10.736, 10.736, 10.736], "face": "(110)", "cells_in_the_ending": 1, "outer_planes_before_relaxing": "O₂, LaHf at 0.3 Å, O₂ at 0.7 Å, La₂Hf₂O₆ at 2.2 Å (the cut goes through a plane of O₄, and leaves it partly filled, with O₂)", "on_the_relaxed_bare_face": "each element's outermost atom lies at a depth of 0.0 Å for O, 0.2 Å for La and 0.3 Å for Hf", "hse06_gap_eV": 5.9, "r2scan_rvv10_gap_without_spin_orbit_coupling_eV": 4.76, "spin_orbit_coupling_included": true, "bare_ionisation_energy_eV": 6.66, "bare_electron_affinity_eV": 0.76}, "film": {"formula": "CuAlTe2", "space_group": "I-42d", "lattice_lengths_A": [6.017, 6.017, 11.96], "face": "(110)", "cells_in_the_ending": 1, "outer_planes_before_relaxing": "CuAlTe₂, CuAlTe₂ at 2.2 Å", "on_the_relaxed_bare_face": "each element's outermost atom lies at a depth of 0.0 Å for Te, 0.9 Å for Cu and 1.1 Å for Al", "note": "The lattice lengths are the unstrained crystal's, and the bare levels the strained film's.", "hse06_gap_eV": 2.11, "r2scan_rvv10_gap_without_spin_orbit_coupling_eV": 1.69, "spin_orbit_coupling_included": true, "bare_ionisation_energy_eV": 5.39, "bare_electron_affinity_eV": 3.28}, "fit": "3 cells of CuAlTe₂(110) on 2 of La₂Hf₂O₇(110), with [1-11] along [1-10], in 163.0 Å² and 328 atoms; the film is strained by +3.6% and +3.0% in the plane and −2.2% along its normal", "values": {"valence_offset_eV": 2.52, "conduction_offset_eV": -1.27, "work_of_separation_J_per_m2": 0.65, "shortest_distance_across_A": 1.73, "interface_dipole_eV": 1.25, "alignment": "straddling (type I), with the lower conduction edge in CuAlTe₂ and the higher valence edge in CuAlTe₂"}, "standard_errors": {}, "definitions": {"valence_offset_eV": "The film's valence edge less the substrate's.", "conduction_offset_eV": "The film's conduction edge less the substrate's.", "work_of_separation_J_per_m2": "The energy to part the interface into two relaxed slabs, with the film still strained.", "shortest_distance_across_A": "The shortest distance between an atom of the substrate and one of the film.", "interface_dipole_eV": "How far joining raises the film's levels against the substrate's, from where a common vacuum level puts them."}, "search": ["the learned potential PET-MAD, with D3's dispersion, relaxed 32 placings, and has a work of separation of 0.64 J/m² for this one", "La₂Hf₂O₇ ends, before relaxing and in one cell of its face, in O₂, LaHf at 0.3 Å, O₂ at 0.7 Å, La₂Hf₂O₆ at 2.2 Å (the cut goes through a plane of O₄, and leaves it partly filled, with O₂)", "CuAlTe₂ ends, before relaxing and in one cell of its face, in CuAlTe₂, CuAlTe₂ at 2.2 Å"], "other_endings": [], "bonding": "shortest distance across 1.73 Å (Al–O, the film's atom first); contacts within 1.17 times their covalent radii and 0.7 Å of both atoms' shortest: Al–O 1.2 per nm² at 1.73–1.77 Å, Cu–O 0.6 per nm² at 1.95 Å, Te–Hf 1.2 per nm² at 3.04–3.07 Å, Cu–Hf 0.6 per nm² at 3.30 Å, Te–La 3.7 per nm² at 3.50–4.02 Å", "structure": {"cell_A": [[7.592, 0.0, 0.0], [0.0, 21.473, 0.0], [0.0, 0.0, 51.2]], "symbols": "O O La Hf O O La La Hf Hf O O O O O O O O O O La La Hf Hf O O O O La La Hf Hf O O O O O O O O O O La La Hf Hf O O O O La La Hf Hf O O O O O O O O O O La La Hf Hf O O O O La La Hf Hf O O O O O O O O O O La La Hf Hf O O O O La La Hf Hf O O O O O O O O La Hf O O O O La Hf O O La La Hf Hf O O O O O O O O O O La La Hf Hf O O O O La La Hf Hf O O O O O O O O O O La La Hf Hf O O O O La La Hf Hf O O O O O O O O O O La La Hf Hf O O O O La La Hf Hf O O O O O O O O O O La La Hf Hf O O O O La La Hf Hf O O O O O O O O La Hf O O Te Cu Al Te Te Cu Al Te Te Cu Al Te Te Cu Al Te Te Cu Al Te Te Cu Al Te Te Cu Al Te Te Cu Al Te Te Cu Al Te Te Cu Al Te Te Cu Al Te Te Cu Al Te Te Cu Al Te Te Cu Al Te Te Cu Al Te Te Cu Al Te Te Cu Al Te Te Cu Al Te Te Cu Al Te Te Cu Al Te Te Cu Al Te Te Cu Al Te Te Cu Al Te Te Cu Al Te Te Cu Al Te Te Cu Al Te Te Cu Al Te", "substrate_atoms": 220, "positions_from_the_learned_potential_A": [[5.9, 8.11, 6.64], [1.69, 8.11, 6.64], [3.79, 9.57, 6.85], [7.59, 9.23, 6.98], [1.48, 0.01, 7.2], [6.12, 0.01, 7.2], [1.92, 6.7, 8.61], [5.67, 6.7, 8.61], [1.8, 1.2, 8.8], [5.79, 1.2, 8.8], [3.79, 8.3, 8.67], [0.0, 5.51, 8.75], [0.0, 2.12, 8.73], [3.8, 0.72, 8.48], [0.0, 8.55, 8.8], [3.8, 5.18, 8.72], [1.58, 10.7, 10.3], [2.26, 2.7, 10.17], [5.34, 2.7, 10.16], [6.01, 10.7, 10.31], [7.59, 4.04, 10.47], [3.8, 9.26, 10.71], [7.59, 9.32, 10.69], [3.79, 4.1, 10.49], [6.01, 8.07, 10.98], [5.35, 5.36, 10.99], [2.24, 5.36, 10.99], [1.58, 8.07, 10.98], [5.69, 1.34, 12.51], [1.9, 1.34, 12.51], [5.69, 6.71, 12.51], [1.9, 6.71, 12.51], [7.59, 2.68, 12.51], [3.8, 10.74, 12.51], [3.8, 7.57, 12.51], [0.0, 5.85, 12.51], [3.8, 3.16, 12.51], [0.0, 10.26, 12.51], [5.35, 5.37, 14.07], [6.03, 8.05, 14.07], [1.56, 8.05, 14.07], [2.24, 5.37, 14.07], [3.8, 9.39, 14.41], [0.0, 4.03, 14.41], [3.8, 4.03, 14.41], [0.0, 9.39, 14.41], [2.24, 2.68, 14.75], [1.56, 10.74, 14.75], [6.03, 10.74, 14.75], [5.35, 2.68, 14.75], [1.9, 6.71, 16.31], [5.69, 6.71, 16.31], [1.9, 1.34, 16.31], [5.69, 1.34, 16.31], [3.8, 8.05, 16.31], [0.0, 5.37, 16.31], [0.0, 2.2, 16.31], [3.8, 0.48, 16.31], [0.0, 8.53, 16.31], [3.8, 4.89, 16.31], [1.56, 0.0, 17.87], [2.24, 2.68, 17.87], [5.35, 2.68, 17.87], [6.03, 0.0, 17.87], [0.0, 4.03, 18.21], [3.8, 9.39, 18.21], [0.0, 9.39, 18.21], [3.8, 4.03, 18.21], [6.03, 8.05, 18.55], [5.35, 5.37, 18.55], [2.24, 5.37, 18.55], [1.56, 8.05, 18.55], [5.63, 1.45, 20.1], [1.9, 1.4, 20.05], [5.72, 6.67, 20.09], [1.89, 6.66, 20.1], [7.59, 2.71, 20.15], [3.76, 0.01, 20.11], [3.81, 7.54, 20.11], [0.0, 5.85, 20.06], [3.76, 3.17, 20.14], [0.03, 10.28, 20.1], [5.39, 5.35, 21.65], [6.04, 8.04, 21.65], [1.56, 8.1, 21.56], [2.23, 5.32, 21.61], [3.77, 9.18, 21.9], [0.03, 4.06, 22.19], [3.8, 4.14, 22.17], [0.0, 9.34, 21.92], [2.27, 2.73, 22.6], [1.55, 21.44, 22.53], [5.92, 21.46, 22.21], [5.32, 2.71, 22.39], [1.98, 6.69, 24.32], [5.73, 6.73, 23.92], [1.79, 1.31, 23.93], [5.71, 1.19, 23.74], [3.83, 8.31, 24.04], [0.06, 5.53, 23.87], [7.52, 2.11, 23.92], [3.76, 0.8, 24.34], [0.09, 8.54, 23.82], [3.85, 5.22, 23.9], [1.4, 0.25, 25.82], [6.14, 21.23, 25.06], [3.62, 9.8, 25.84], [0.08, 9.35, 25.62], [6.57, 7.59, 26.13], [1.79, 8.33, 26.0], [5.9, 18.84, 6.64], [1.69, 18.85, 6.64], [3.79, 20.31, 6.85], [7.59, 19.97, 6.98], [1.48, 10.75, 7.2], [6.12, 10.75, 7.2], [1.92, 17.43, 8.61], [5.67, 17.43, 8.61], [1.8, 11.94, 8.8], [5.79, 11.94, 8.8], [3.79, 19.04, 8.67], [0.0, 16.24, 8.75], [0.0, 12.86, 8.73], [3.8, 11.46, 8.48], [0.0, 19.28, 8.8], [3.8, 15.92, 8.72], [1.58, 21.44, 10.3], [2.26, 13.44, 10.17], [5.34, 13.44, 10.16], [6.01, 21.44, 10.31], [7.59, 14.78, 10.47], [3.8, 19.99, 10.71], [7.59, 20.06, 10.69], [3.79, 14.83, 10.49], [6.01, 18.81, 10.98], [5.35, 16.1, 10.99], [2.24, 16.1, 10.99], [1.58, 18.81, 10.98], [5.69, 12.08, 12.51], [1.9, 12.08, 12.51], [5.69, 17.45, 12.51], [1.9, 17.45, 12.51], [7.59, 13.42, 12.51], [3.8, 21.47, 12.51], [3.8, 18.31, 12.51], [0.0, 16.59, 12.51], [3.8, 13.9, 12.51], [0.0, 20.99, 12.51], [5.35, 16.1, 14.07], [6.03, 18.79, 14.07], [1.56, 18.79, 14.07], [2.24, 16.1, 14.07], [3.8, 20.13, 14.41], [0.0, 14.76, 14.41], [3.8, 14.76, 14.41], [0.0, 20.13, 14.41], [2.24, 13.42, 14.75], [1.56, 21.47, 14.75], [6.03, 21.47, 14.75], [5.35, 13.42, 14.75], [1.9, 17.45, 16.31], [5.69, 17.45, 16.31], [1.9, 12.08, 16.31], [5.69, 12.08, 16.31], [3.8, 18.79, 16.31], [0.0, 16.1, 16.31], [0.0, 12.94, 16.31], [3.8, 11.22, 16.31], [0.0, 19.27, 16.31], [3.8, 15.62, 16.31], [1.56, 10.74, 17.87], [2.24, 13.42, 17.87], [5.35, 13.42, 17.87], [6.03, 10.74, 17.87], [0.0, 14.76, 18.21], [3.8, 20.13, 18.21], [0.0, 20.13, 18.21], [3.8, 14.76, 18.21], [6.03, 18.79, 18.55], [5.35, 16.1, 18.55], [2.24, 16.1, 18.55], [1.56, 18.79, 18.55], [5.64, 12.15, 20.09], [1.91, 12.13, 20.06], [5.71, 17.41, 20.09], [1.89, 17.41, 20.09], [7.59, 13.44, 20.13], [3.77, 10.72, 20.11], [3.8, 18.3, 20.09], [0.01, 16.6, 20.08], [3.77, 13.91, 20.12], [0.06, 21.02, 20.12], [5.38, 16.08, 21.62], [6.03, 18.79, 21.63], [1.58, 18.85, 21.58], [2.25, 16.12, 21.64], [3.79, 19.95, 21.9], [0.01, 14.79, 22.14], [3.8, 14.84, 22.11], [7.59, 20.08, 21.94], [2.2, 13.49, 22.41], [1.6, 10.72, 22.38], [5.92, 10.72, 22.21], [5.33, 13.43, 22.34], [2.01, 17.4, 24.09], [5.72, 17.36, 23.92], [1.78, 12.06, 23.79], [5.72, 11.94, 23.74], [3.91, 18.98, 23.97], [0.09, 16.19, 23.91], [7.52, 12.87, 23.9], [3.75, 11.78, 24.31], [0.04, 19.17, 23.8], [3.84, 15.86, 23.87], [1.45, 10.89, 25.44], [5.99, 10.43, 25.03], [3.92, 20.25, 25.87], [0.01, 19.9, 25.62], [6.1, 18.62, 25.98], [1.82, 19.05, 25.85], [6.23, 10.22, 44.29], [0.84, 11.47, 43.65], [5.75, 7.76, 43.49], [3.74, 6.65, 44.56], [2.53, 10.19, 42.24], [2.79, 7.56, 42.37], [5.0, 11.21, 42.21], [0.16, 6.7, 42.22], [3.83, 6.65, 40.17], [6.28, 7.6, 40.28], [1.21, 11.12, 40.16], [6.29, 10.22, 40.1], [7.55, 6.65, 38.13], [4.99, 11.17, 38.08], [2.48, 7.58, 38.09], [2.53, 10.26, 38.04], [6.32, 10.26, 36.05], [1.19, 11.17, 36.01], [6.27, 7.58, 36.0], [3.76, 6.65, 35.96], [2.49, 10.22, 33.97], [2.46, 7.59, 33.92], [5.01, 11.15, 33.93], [7.59, 6.68, 33.88], [3.8, 6.68, 31.91], [6.28, 7.48, 31.82], [1.22, 11.16, 31.85], [6.38, 10.1, 31.98], [0.02, 6.53, 29.81], [4.89, 11.03, 30.17], [2.48, 7.47, 29.77], [2.53, 10.16, 29.76], [6.25, 10.16, 28.18], [3.31, 3.99, 28.38], [6.22, 7.55, 27.83], [3.82, 6.51, 27.74], [3.7, 17.38, 44.29], [5.9, 18.63, 43.65], [3.22, 14.91, 43.49], [1.21, 13.81, 44.56], [0.0, 17.35, 42.24], [0.26, 14.72, 42.37], [2.47, 18.37, 42.21], [5.23, 13.86, 42.22], [1.3, 13.8, 40.17], [3.75, 14.75, 40.28], [6.27, 18.28, 40.16], [3.76, 17.38, 40.1], [5.02, 13.8, 38.13], [2.46, 18.33, 38.08], [7.54, 14.73, 38.09], [7.59, 17.41, 38.04], [3.79, 17.41, 36.05], [6.26, 18.33, 36.01], [3.74, 14.73, 36.0], [1.23, 13.8, 35.96], [7.55, 17.38, 33.97], [7.52, 14.75, 33.92], [2.48, 18.31, 33.93], [5.06, 13.83, 33.88], [1.27, 13.84, 31.9], [3.69, 14.82, 31.58], [6.28, 18.34, 31.84], [3.75, 17.47, 31.75], [5.16, 13.56, 29.88], [2.53, 18.43, 29.59], [7.52, 14.77, 29.8], [0.03, 17.44, 29.72], [3.67, 17.12, 27.65], [0.87, 11.41, 28.3], [3.26, 14.97, 28.9], [1.2, 13.85, 27.71], [1.17, 3.07, 44.29], [3.37, 4.32, 43.65], [0.69, 0.6, 43.49], [6.27, 20.97, 44.56], [5.06, 3.03, 42.24], [5.32, 0.41, 42.37], [7.53, 4.05, 42.21], [2.7, 21.01, 42.22], [6.36, 20.96, 40.17], [1.22, 0.44, 40.28], [3.74, 3.97, 40.16], [1.23, 3.06, 40.1], [2.49, 20.96, 38.13], [7.52, 4.02, 38.08], [5.01, 0.42, 38.09], [5.06, 3.1, 38.04], [1.26, 3.1, 36.05], [3.73, 4.02, 36.01], [1.21, 0.42, 36.0], [6.29, 20.96, 35.96], [5.02, 3.07, 33.97], [4.99, 0.44, 33.92], [7.54, 4.0, 33.93], [2.53, 20.99, 33.88], [6.38, 21.0, 32.0], [1.28, 0.38, 31.74], [3.77, 4.01, 31.84], [1.27, 3.03, 31.8], [2.54, 21.1, 29.52], [0.23, 3.95, 29.61], [4.97, 0.54, 30.0], [5.2, 3.15, 29.79], [1.15, 3.47, 27.26], [6.12, 18.0, 27.82], [1.13, 0.93, 27.44], [6.6, 21.02, 28.25]], "relaxed_positions_A": [[5.9, 8.11, 6.64], [1.69, 8.11, 6.64], [3.79, 9.57, 6.85], [7.59, 9.23, 6.98], [1.48, 0.01, 7.2], [6.12, 0.01, 7.2], [1.92, 6.7, 8.61], [5.67, 6.7, 8.61], [1.8, 1.2, 8.8], [5.79, 1.2, 8.8], [3.79, 8.3, 8.67], [0.0, 5.51, 8.75], [0.0, 2.12, 8.73], [3.8, 0.72, 8.48], [0.0, 8.55, 8.8], [3.8, 5.18, 8.72], [1.58, 10.7, 10.3], [2.26, 2.7, 10.17], [5.34, 2.7, 10.16], [6.01, 10.7, 10.31], [7.59, 4.04, 10.47], [3.8, 9.26, 10.71], [7.59, 9.32, 10.69], [3.79, 4.1, 10.49], [6.01, 8.07, 10.98], [5.35, 5.36, 10.99], [2.24, 5.36, 10.99], [1.58, 8.07, 10.98], [5.69, 1.34, 12.51], [1.9, 1.34, 12.51], [5.69, 6.71, 12.51], [1.9, 6.71, 12.51], [7.59, 2.68, 12.51], [3.8, 10.74, 12.51], [3.8, 7.57, 12.51], [0.0, 5.85, 12.51], [3.8, 3.16, 12.51], [0.0, 10.26, 12.51], [5.35, 5.37, 14.07], [6.03, 8.05, 14.07], [1.56, 8.05, 14.07], [2.24, 5.37, 14.07], [3.8, 9.39, 14.41], [0.0, 4.03, 14.41], [3.8, 4.03, 14.41], [0.0, 9.39, 14.41], [2.24, 2.68, 14.75], [1.56, 10.74, 14.75], [6.03, 10.74, 14.75], [5.35, 2.68, 14.75], [1.9, 6.71, 16.31], [5.69, 6.71, 16.31], [1.9, 1.34, 16.31], [5.69, 1.34, 16.31], [3.8, 8.05, 16.31], [0.0, 5.37, 16.31], [0.0, 2.2, 16.31], [3.8, 0.48, 16.31], [0.0, 8.53, 16.31], [3.8, 4.89, 16.31], [1.56, 0.0, 17.87], [2.24, 2.68, 17.87], [5.35, 2.68, 17.87], [6.03, 0.0, 17.87], [0.0, 4.03, 18.21], [3.8, 9.39, 18.21], [0.0, 9.39, 18.21], [3.8, 4.03, 18.21], [6.03, 8.05, 18.55], [5.35, 5.37, 18.55], [2.24, 5.37, 18.55], [1.56, 8.05, 18.55], [5.64, 1.44, 20.11], [1.91, 1.4, 20.07], [5.72, 6.66, 20.1], [1.89, 6.66, 20.1], [7.6, 2.72, 20.16], [3.77, 0.01, 20.11], [3.81, 7.54, 20.11], [0.0, 5.85, 20.06], [3.76, 3.18, 20.14], [0.03, 10.28, 20.1], [5.4, 5.35, 21.66], [6.04, 8.04, 21.66], [1.56, 8.09, 21.57], [2.24, 5.32, 21.62], [3.77, 9.19, 21.9], [0.03, 4.05, 22.2], [3.81, 4.14, 22.17], [0.0, 9.34, 21.93], [2.27, 2.72, 22.59], [1.56, 21.44, 22.5], [5.93, 21.45, 22.23], [5.32, 2.69, 22.39], [1.99, 6.69, 24.28], [5.74, 6.73, 23.94], [1.79, 1.3, 23.91], [5.72, 1.19, 23.75], [3.85, 8.32, 24.03], [0.07, 5.53, 23.86], [7.53, 2.09, 23.92], [3.76, 0.78, 24.32], [0.08, 8.55, 23.83], [3.85, 5.2, 23.91], [1.41, 0.25, 25.83], [6.15, 21.23, 25.07], [3.64, 9.8, 25.84], [0.09, 9.35, 25.63], [6.57, 7.61, 26.16], [1.8, 8.33, 25.97], [5.9, 18.84, 6.64], [1.69, 18.85, 6.64], [3.79, 20.31, 6.85], [7.59, 19.97, 6.98], [1.48, 10.75, 7.2], [6.12, 10.75, 7.2], [1.92, 17.43, 8.61], [5.67, 17.43, 8.61], [1.8, 11.94, 8.8], [5.79, 11.94, 8.8], [3.79, 19.04, 8.67], [0.0, 16.24, 8.75], [0.0, 12.86, 8.73], [3.8, 11.46, 8.48], [0.0, 19.28, 8.8], [3.8, 15.92, 8.72], [1.58, 21.44, 10.3], [2.26, 13.44, 10.17], [5.34, 13.44, 10.16], [6.01, 21.44, 10.31], [7.59, 14.78, 10.47], [3.8, 19.99, 10.71], [7.59, 20.06, 10.69], [3.79, 14.83, 10.49], [6.01, 18.81, 10.98], [5.35, 16.1, 10.99], [2.24, 16.1, 10.99], [1.58, 18.81, 10.98], [5.69, 12.08, 12.51], [1.9, 12.08, 12.51], [5.69, 17.45, 12.51], [1.9, 17.45, 12.51], [7.59, 13.42, 12.51], [3.8, 21.47, 12.51], [3.8, 18.31, 12.51], [0.0, 16.59, 12.51], [3.8, 13.9, 12.51], [0.0, 20.99, 12.51], [5.35, 16.1, 14.07], [6.03, 18.79, 14.07], [1.56, 18.79, 14.07], [2.24, 16.1, 14.07], [3.8, 20.13, 14.41], [0.0, 14.76, 14.41], [3.8, 14.76, 14.41], [0.0, 20.13, 14.41], [2.24, 13.42, 14.75], [1.56, 21.47, 14.75], [6.03, 21.47, 14.75], [5.35, 13.42, 14.75], [1.9, 17.45, 16.31], [5.69, 17.45, 16.31], [1.9, 12.08, 16.31], [5.69, 12.08, 16.31], [3.8, 18.79, 16.31], [0.0, 16.1, 16.31], [0.0, 12.94, 16.31], [3.8, 11.22, 16.31], [0.0, 19.27, 16.31], [3.8, 15.62, 16.31], [1.56, 10.74, 17.87], [2.24, 13.42, 17.87], [5.35, 13.42, 17.87], [6.03, 10.74, 17.87], [0.0, 14.76, 18.21], [3.8, 20.13, 18.21], [0.0, 20.13, 18.21], [3.8, 14.76, 18.21], [6.03, 18.79, 18.55], [5.35, 16.1, 18.55], [2.24, 16.1, 18.55], [1.56, 18.79, 18.55], [5.65, 12.14, 20.09], [1.91, 12.14, 20.07], [5.71, 17.41, 20.09], [1.89, 17.41, 20.1], [7.59, 13.44, 20.13], [3.77, 10.73, 20.12], [3.8, 18.3, 20.1], [0.0, 16.6, 20.07], [3.77, 13.92, 20.12], [0.05, 21.02, 20.11], [5.37, 16.08, 21.63], [6.04, 18.79, 21.63], [1.57, 18.83, 21.6], [2.25, 16.11, 21.64], [3.79, 19.97, 21.91], [0.0, 14.78, 22.15], [3.8, 14.84, 22.12], [7.59, 20.07, 21.93], [2.2, 13.47, 22.42], [1.6, 10.71, 22.4], [5.93, 10.71, 22.21], [5.33, 13.42, 22.34], [1.99, 17.41, 24.06], [5.72, 17.38, 23.92], [1.77, 12.05, 23.81], [5.72, 11.94, 23.73], [3.91, 18.99, 23.97], [0.08, 16.21, 23.89], [7.52, 12.86, 23.9], [3.75, 11.76, 24.29], [0.03, 19.21, 23.8], [3.83, 15.86, 23.88], [1.44, 10.91, 25.5], [6.01, 10.43, 25.02], [3.91, 20.27, 25.87], [0.01, 19.89, 25.64], [6.12, 18.59, 25.99], [1.82, 19.05, 25.84], [6.23, 10.24, 44.33], [0.83, 11.49, 43.69], [5.74, 7.78, 43.54], [3.73, 6.67, 44.6], [2.52, 10.21, 42.29], [2.78, 7.58, 42.41], [4.99, 11.23, 42.26], [0.16, 6.72, 42.26], [3.82, 6.67, 40.22], [6.27, 7.62, 40.32], [1.2, 11.14, 40.21], [6.28, 10.24, 40.15], [7.54, 6.67, 38.17], [4.98, 11.19, 38.12], [2.47, 7.59, 38.13], [2.52, 10.27, 38.09], [6.32, 10.28, 36.09], [1.19, 11.19, 36.05], [6.27, 7.6, 36.05], [3.75, 6.67, 36.01], [2.48, 10.24, 34.01], [2.45, 7.61, 33.96], [5.0, 11.17, 33.97], [7.58, 6.7, 33.93], [3.79, 6.71, 31.94], [6.27, 7.49, 31.85], [1.21, 11.17, 31.89], [6.35, 10.11, 32.01], [0.0, 6.57, 29.83], [4.88, 11.06, 30.19], [2.48, 7.5, 29.78], [2.52, 10.21, 29.77], [6.21, 10.23, 28.17], [3.34, 4.03, 28.35], [6.21, 7.61, 27.85], [3.82, 6.53, 27.76], [3.69, 17.4, 44.33], [5.89, 18.65, 43.69], [3.21, 14.93, 43.54], [1.2, 13.83, 44.6], [-0.01, 17.37, 42.29], [0.25, 14.74, 42.41], [2.46, 18.39, 42.26], [5.22, 13.88, 42.26], [1.29, 13.82, 40.22], [3.74, 14.77, 40.32], [6.26, 18.3, 40.21], [3.75, 17.4, 40.15], [5.01, 13.82, 38.17], [2.45, 18.35, 38.12], [7.53, 14.75, 38.13], [7.58, 17.43, 38.09], [3.79, 17.43, 36.09], [6.25, 18.35, 36.05], [3.73, 14.75, 36.05], [1.22, 13.82, 36.01], [7.54, 17.4, 34.01], [7.51, 14.77, 33.96], [2.47, 18.33, 33.97], [5.05, 13.85, 33.93], [1.26, 13.87, 31.92], [3.71, 14.81, 31.75], [6.26, 18.35, 31.88], [3.72, 17.46, 31.79], [5.13, 13.61, 29.96], [2.51, 18.43, 29.66], [7.52, 14.78, 29.82], [0.02, 17.45, 29.75], [3.65, 17.17, 27.7], [0.92, 11.34, 28.13], [3.3, 14.94, 28.77], [1.18, 13.83, 27.7], [1.16, 3.09, 44.33], [3.36, 4.34, 43.69], [0.68, 0.62, 43.54], [6.26, 20.98, 44.6], [5.05, 3.05, 42.29], [5.31, 0.42, 42.41], [7.52, 4.07, 42.26], [2.69, 21.03, 42.26], [6.35, 20.98, 40.22], [1.21, 0.46, 40.32], [3.73, 3.98, 40.21], [1.22, 3.08, 40.15], [2.48, 20.98, 38.17], [7.51, 4.04, 38.12], [5.0, 0.44, 38.13], [5.05, 3.12, 38.09], [1.26, 3.12, 36.09], [3.72, 4.04, 36.05], [1.2, 0.44, 36.05], [6.28, 20.98, 36.01], [5.01, 3.09, 34.01], [4.98, 0.46, 33.96], [7.53, 4.02, 33.97], [2.52, 21.01, 33.93], [6.35, 21.02, 32.03], [1.26, 0.4, 31.79], [3.75, 4.03, 31.88], [1.26, 3.05, 31.83], [2.5, 21.09, 29.55], [0.18, 3.98, 29.67], [4.94, 0.54, 30.02], [5.18, 3.16, 29.81], [1.14, 3.47, 27.33], [6.09, 17.95, 27.84], [1.1, 0.92, 27.44], [6.55, 21.04, 28.25]], "largest_force_eV_per_A": 0.064}, "notes_on_the_results": {"warnings": ["La₂Hf₂O₇'s bare levels, and so the dipole, are those of its partly filled plane, and may be far from a real surface's. So may the line-up, where the crystals hardly bond.", "In the slab of CuAlTe₂, the elements' potentials have shifted from the bulk's by amounts that differ by 0.29 eV, and their mean places its edges."]}, "run_times": ["structure search with the learned potential PET-MAD and D3 (328 atoms): 813 s on 16 vCPUs (Intel Xeon).", "r²SCAN+rVV10 potentials and edges of a bulk crystal in our DFT code, 2 runs (8 to 22 atoms): 8 to 9 s each on 16 vCPUs (AMD EPYC).", "HSE06 band edges of a bulk crystal in our DFT code (22 atoms): 20 s on 60 vCPUs (AMD EPYC).", "HSE06 band edges of a bulk crystal in our DFT code (8 atoms): 17 s on 16 vCPUs (AMD EPYC).", "r²SCAN+rVV10 relaxation of a slab in our DFT code (328 atoms): 1,327 s on 60 vCPUs (Intel Xeon).", "r²SCAN+rVV10 single point of a slab in our DFT code (328 atoms): 884 s on 60 vCPUs (Intel Xeon).", "r²SCAN+rVV10 relaxation of a slab in our DFT code, 2 runs (108 to 220 atoms): 174 to 406 s each on 16 vCPUs (Intel Xeon).", "r²SCAN+rVV10 single point of a slab in our DFT code, 2 runs (108 to 220 atoms): 200 to 503 s each on 16 vCPUs (Intel Xeon).", "r²SCAN+rVV10 relaxation of a slab in our DFT code, with no result as it stopped with an error, 2 runs: 567 to 876 s each on 16 vCPUs (Intel Xeon)."]}